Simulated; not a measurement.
{"property": "nucleation of a metal on a surface: a small cluster, flat against heaped", "metal": "Sn", "atoms": 2, "substrate": "4H-SiC(0001), with one H on each top Si atom", "series": ["Sn clusters on 4H-SiC(0001), with one H on each top Si atom, by the number of atoms", "Clusters of 2 atoms on 4H-SiC(0001), with one H on each top Si atom, by the metal", "Clusters of 2 Sn atoms, by the substrate"], "slab": "The slab was cut from the bulk crystal, with 4 bilayers and an H-capped back. The lowest bilayer and its H are held. Its cell has 120 atoms. It ends on a hexagonally stacked bilayer, which is one of this polytype's two sorts of terrace.", "method": "Plane-wave PAW DFT, with a dipole correction, a 2×2 k-mesh and 0.03 eV of Gaussian smearing, from which the energies are extrapolated to none. r²SCAN+rVV10 (cutoff 510 eV) chose the structures. PBEsol (510 eV) and rev-vdW-DF2 (510 eV) relaxed those again wherever they give a value, with no wider search. All are on r²SCAN+rVV10's lattice. HSE06+D3(BJ) (510 eV) gives single points on r²SCAN+rVV10's structures. In the DFT code each final energy had a search for lower electronic states with collinear spins, which doesn't try every magnetic order. There is no spin–orbit, zero-point or thermal term, and no vibrations were calculated. The free atom is in each method's lowest state, which needn't be the real atom's.", "search": "The learned potentials PET-MAD-S v1.6.0 and PET-OMat-S v1.0.0 (with D3) and a third one relaxed 350 random, grown and altered starts, and any that split or came within 4.3 Å of its periodic image was dropped. r²SCAN+rVV10 at 450 eV on a 1×1 k-mesh shifted off Γ began to relax 14 of their low structures, and went on with 4, of which 2 had the full settings. A potential also chose some of the relaxations' steps, but every structure here ends on DFT's own forces (at most 0.06 eV/Å, or 0.08 in the other relaxed methods).", "definitions": "A cluster is heaped if an atom sits on top of others, or stands over 1.2 Å above one and clearly further from the slab, so an upright one counts. Any other is called flat, and can be tilted, puckered or even three-dimensional. Either may be a saddle. One under which a bond of the slab has parted counts apart, as reacted. Reactions, alloying and defects weren't searched for. But for their difference, the energies are of the lower of flat and heaped, and a positive binding is a gain.", "known_errors": "This method missed our own marks against measurements. In r²SCAN+rVV10, dimers' binding on metals had a median error of 47% (0.09 eV; always guessing the measured median gives 34%), too strong in 6 of 14, with the right sign in 10 of 11 changes over 0.1 eV. Lone atoms' binding, nearly all on metals, had a median error of 26% (0.53 eV; always guessing the measured median gives 15%), too strong in 21 of 26, with the right sign in 48 of 62 changes over 0.1 eV. Whether the flat cluster of six is the lower gave the observed wetting in 50 of 59 pairs, and wrongly said 'wets' in 9 and 'does not wet' in 0, while guessing that metals alone are wetted gets 50. No nitride, silica or passivated face was among these. A search of twice the effort from another seed, on 25 random pairs of this sort, ended over 0.1 eV lower for 8 of 129 structures and as much higher for 1 (by at most 1.2 eV, or 11% of that one's binding against free atoms). It found 6 forms that the first hadn't, and missed 3. With a denser mesh (and a metal one layer thicker) or a wider sheet, the binding per atom of 12 clusters of four against free atoms moved by at most 0.09 eV (2%). Heaped less flat moved by at most 0.11 eV (10% of its mean size), but for one case whose new search missed the lowest heap, by 2.0 eV.", "doubts": ["Some of these results are doubtful; see the notes after them."], "energies_eV": {"binding per atom, against lone adatoms": {"r²SCAN+rVV10": 0.92, "PBEsol": 1.02, "rev-vdW-DF2": 0.99, "HSE06+D3(BJ)": 0.9}, "binding of the last atom, against a lone adatom": {"r²SCAN+rVV10": 1.85, "PBEsol": 2.05, "rev-vdW-DF2": 1.99, "HSE06+D3(BJ)": 1.79}, "binding per atom, against free atoms": {"r²SCAN+rVV10": 1.44, "PBEsol": 1.52, "rev-vdW-DF2": 1.48, "HSE06+D3(BJ)": 1.55}}, "agreement_on_the_sign": {"binding per atom, against lone adatoms": "all 4 methods agree"}, "forms_not_found": {"heaped": "Of the heaped structures that r²SCAN+rVV10 followed, 6 became flat."}, "structures_in_r²SCAN+rVV10": {"surface_cell_ang": [[10.65, 0.0], [-5.33, 9.22]], "flat": {"shape": "a line", "raised_atoms": 0, "distances_between_neighbours_ang": [2.76], "each_atom's_nearest_in_the_slab_ang": ["H 2.70", "H 2.91, H 3.31"], "heights_over_the_clean_slab's_highest_atom_but_H_ang": [4.13, 4.17], "largest_move_of_a_slab_atom_but_H_ang": 0.02, "bader_charge_e": 0.05, "atoms'_Hirshfeld_moments_muB": [0.9, 0.9], "moment_of_the_cell_muB": 2.0, "highest_filled_and_lowest_empty_level_on_the_mesh_from_the_vacuum_eV": [-4.52, -3.79], "binding_within_the_cluster_lifted_off_and_frozen_eV": 2.56, "binding_of_that_frozen_cluster_to_the_slab_eV": 0.31, "distance_to_its_periodic_image_ang": 7.9, "atoms_from_its_middle_ang": ["Sn 1.38 -0.05 -0.02", "Sn -1.38 0.05 0.02"], "nearest_slab_atoms_ang": ["H 1.35 0.47 -2.67", "H -1.32 -1.07 -2.66", "H -1.31 2.00 -2.66"]}}, "states_in_HSE06+D3(BJ)": {"flat": {"moment_of_the_cell_muB": 2.0, "highest_filled_and_lowest_empty_level_on_the_mesh_from_the_vacuum_eV": [-4.72, -3.58]}, "clean slab": {"band_edges_from_the_vacuum_on_a_3x3_mesh_through_Gamma_eV": [-6.5, -3.08]}}, "lone_adatom": {"binding_against_the_free_atom_eV": {"r²SCAN+rVV10": 0.51, "PBEsol": 0.5, "rev-vdW-DF2": 0.49, "HSE06+D3(BJ)": 0.65}, "in_r²SCAN+rVV10": {"each_atom's_nearest_in_the_slab_ang": ["H 2.08"], "heights_over_the_clean_slab's_highest_atom_but_H_ang": [3.54], "largest_move_of_a_slab_atom_but_H_ang": 0.06, "bader_charge_e": 0.04, "atoms'_Hirshfeld_moments_muB": [1.7], "moment_of_the_cell_muB": 2.0, "highest_filled_and_lowest_empty_level_on_the_mesh_from_the_vacuum_eV": [-4.3, -3.63]}}, "free_atom's_unpaired_electrons": {"r²SCAN+rVV10": 2.0, "PBEsol": 2.0, "rev-vdW-DF2": 2.0, "HSE06+D3(BJ)": 2.0}, "clean_slab_in_r²SCAN+rVV10": {"band_edges_from_the_vacuum_on_a_3x3_mesh_through_Gamma_eV": [-6.13, -3.29]}, "notes_on_the_results": {"doubts": ["The lone adatom is only metastable. A separate search found one that stretches or opens a bond of the surface, and is more strongly bound by 0.84 eV in PBEsol (63% of its binding), 0.73 eV in rev-vdW-DF2 (60% of its binding) and 0.62 eV in r²SCAN+rVV10 (55% of its binding).", "The program questioned the state or energy of the free atom in PBEsol (fractionally_occupied_shell) and the free atom in rev-vdW-DF2 (fractionally_occupied_shell)."]}, "run_times": ["relaxations with a learned potential, and not DFT, 5 runs (121 to 122 atoms): 1 to 8 s each on one shared H100.", "search for a cluster's structures on the learned potential PET-MAD-S v1.6.0, 2 runs (121 to 122 atoms): 260 to 301 s each on 8 vCPUs (AMD EPYC, Intel Xeon).", "search for a cluster's structures on the learned potential PET-OMat-S v1.0.0, 2 runs (121 to 122 atoms): 104 to 442 s each on 8 vCPUs (AMD EPYC, Intel Xeon).", "r²SCAN+rVV10 points of a first look at a cluster, in the DFT code, 3 runs (121 to 122 atoms): 11 to 12 s each on one H100.", "r²SCAN+rVV10 points of a first look at a cluster (first steps chosen on PET-MAD-S v1.6.0, corrected to them), in the DFT code, 6 runs (121 to 122 atoms): 19 to 21 s each on one H100.", "r²SCAN+rVV10 points of a first look at a cluster (first steps chosen on PET-OMat-S v1.0.0, corrected to them), in the DFT code, 12 runs (121 to 122 atoms): 17 to 20 s each on one H100.", "r²SCAN+rVV10 points that relax a cluster (first steps chosen on PET-OMat-S v1.0.0, corrected to them), in the DFT code, 5 runs (121 to 122 atoms): 24 to 34 s each on one H100.", "r²SCAN+rVV10 points that relax a cluster, with the search for lower states, in the DFT code, 2 runs (121 to 122 atoms): 22 to 37 s each on one H100.", "r²SCAN+rVV10 points that relax a cluster, with the search for lower states (first steps chosen on PET-OMat-S v1.0.0, corrected to them), in the DFT code, 2 runs (121 to 122 atoms): 28 to 60 s each on one H100.", "PBEsol points that relax a cluster, with the search for lower states (first steps chosen on PET-OMat-S v1.0.0, corrected to them), in the DFT code (122 atoms): 27 s on one H100.", "rev-vdW-DF2 points that relax a cluster, with the search for lower states (first steps chosen on PET-OMat-S v1.0.0, corrected to them), in the DFT code (122 atoms): 30 s on one H100.", "HSE06+D3(BJ) single point of a cluster on its slab, with the search for lower states, in the DFT code, 2 runs (121 to 122 atoms): 33 to 44 s each on one H100.", "r²SCAN+rVV10 single points of a cluster lifted off its slab, with the search for lower states, in the DFT code (2 atoms): 9 s on one H100.", "r²SCAN+rVV10 relaxation of a clean slab (120 atoms): 79 s on 16 vCPUs (AMD EPYC).", "test of whether clusters break a slab's bonds, on the learned potential PET-MAD-S v1.6.0 (124 atoms): 119 s on 4 vCPUs (AMD EPYC).", "test of whether clusters break a slab's bonds, on the learned potential PET-OMat-S v1.0.0 (124 atoms): 142 s on 4 vCPUs (AMD EPYC).", "drawing of a cluster's random starts, 14 runs (121 to 126 atoms): 2 to 4 s each on 4 vCPUs (AMD EPYC, Intel Xeon).", "r²SCAN+rVV10 points that relax a cluster, in the DFT code (121 atoms): 9 s on one H100.", "r²SCAN+rVV10 points that relax a cluster (first steps chosen on PET-MAD-S v1.6.0, corrected to them), in the DFT code (121 atoms): 33 s on one H100.", "PBEsol relaxation of a clean slab, 2 runs (120 atoms): 12 to 90 s each on 16 vCPUs (AMD EPYC).", "PBEsol points that relax a cluster, with the search for lower states, in the DFT code (121 atoms): 17 s on one H100.", "rev-vdW-DF2 relaxation of a clean slab, 2 runs (120 atoms): 23 to 136 s each on 16 vCPUs (AMD EPYC).", "rev-vdW-DF2 points that relax a cluster, with the search for lower states, in the DFT code (121 atoms): 18 s on one H100.", "r²SCAN+rVV10 single point of a clean slab, with the search for lower states, in the DFT code (120 atoms): 78 s on 16 vCPUs (AMD EPYC).", "r²SCAN+rVV10 states of a free atom in the DFT code (1 atoms): 259 s on 8 vCPUs (AMD EPYC).", "r²SCAN+rVV10 single point of a clean slab, for its band edges, in the DFT code (120 atoms): 10 s on one H200.", "PBEsol single point of a clean slab, with the search for lower states, in the DFT code (120 atoms): 57 s on 16 vCPUs (AMD EPYC).", "PBEsol states of a free atom in the DFT code (1 atoms): 78 s on 8 vCPUs (AMD EPYC).", "rev-vdW-DF2 single point of a clean slab, with the search for lower states, in the DFT code (120 atoms): 67 s on 16 vCPUs (AMD EPYC).", "rev-vdW-DF2 states of a free atom in the DFT code (1 atoms): 86 s on 8 vCPUs (AMD EPYC).", "HSE06+D3(BJ) single point of a clean slab, with the search for lower states, in the DFT code (120 atoms): 38 s on one H200.", "HSE06+D3(BJ) states of a free atom in the DFT code (1 atoms): 126 s on 8 vCPUs (AMD EPYC).", "HSE06+D3(BJ) single point of a clean slab, for its band edges, in the DFT code (120 atoms): 13 s on one H200."]}